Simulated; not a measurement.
{"formula": "V10Mo", "space_group": "C2/m", "property": "magnetic ground state among collinear orders", "method": {"name": "r²SCAN", "program": "dft", "known_error": "On metals of V to Ni other than oxides and halides in our tests, it told rightly whether a magnet has a net moment or is an antiferromagnet in 82 of 96, made strong magnets' net moments 14% too large on average, and gave moments to 13 of 22 that have no magnetic order. Its competing phases and elements may have used any of our builds. Put on one zero, their energies agreed within 0.13 meV per atom in nine of ten, but about one magnetic run in fifty ended in another state."}, "notes": ["The moments are spins alone, and a site's is that within a sphere whose radius is about 0.4 of its atom's shortest bond.", "A label such as V1 counts that element's sites, in the structure's order.", "Plain r²SCAN's moments in the antiferromagnetic metals that we tested were about right where the measured ones are large, but 1 to 2 μB too high where those are about 2 μB or less. Plain r²SCAN also gives moments, small or large, to many metals that have no magnetic order."], "caution": "Some of these results are doubtful; see the notes after them.", "values": {"magnetic_order": "antiferromagnetic", "kind_of_order_is_decided_in_this_method": false, "net_moment_μB_per_formula_unit": 0.0, "site_moments_μB": {"V1": [0.66, -0.66], "V2": [0.72, -0.72], "V3": [0.69, -0.69], "V4": [0.22, -0.22], "V5": [0.42, -0.42], "Mo": [0.07, -0.07]}, "list_of_orders": [{"order": "spins opposed in all of the V5–V5 pairs at 2.54 Å, none of the V2–V2 pairs at 2.55 Å, all of the V2–V5 pairs at 2.60 Å and none of the V2–V4 pairs at 2.60 Å (0.3 to 0.7 μB on only 4/5 of the V)", "energy_meV_per_magnetic_atom": -0.8}, {"order": "spins opposed in all of the V5–V5 pairs at 2.54 Å, all of the V1–V3 pairs at 2.55 Å, all of the V2–V2 pairs at 2.55 Å, all of the V2–V5 pairs at 2.60 Å and all of the V1–V3 pairs at 2.62 Å (0.4 to 0.7 μB on only 4/5 of the V)", "energy_meV_per_magnetic_atom": -0.5}, {"order": "spins opposed in none of the V5–V5 pairs at 2.54 Å, none of the V2–V2 pairs at 2.55 Å, all of the V2–V5 pairs at 2.60 Å and all of the V2–V4 pairs at 2.60 Å (0.3 to 0.8 μB on only 4/5 of the V)", "energy_meV_per_magnetic_atom": 0}]}, "structure": {"cell": {"a": 12.349, "b": 4.245, "c": 6.571, "beta": 119.79}, "sites": [["V", "4i", 0.0897, 0, 0.4514], ["V", "4i", 0.1831, 0, 0.9079], ["V", "4i", 0.2763, 0, 0.3705], ["V", "4i", 0.3639, 0, 0.8183], ["V", "4i", 0.4522, 0, 0.2776], ["Mo", "2a", 0, 0, 0]], "relaxed_in": "r²SCAN", "starting_structure": "a guess, made by putting other elements into another crystal's structure, and relaxing or resizing it with learned potentials"}, "ground_state": {"method": "r²SCAN", "program": "dft", "energy_above_hull_meV_per_atom": 11}, "notes_on_the_results": {"notes": ["By their coarse meshes of k-points, the list's energies can be several meV off.", "The magnetic order is undecided, since the lowest states are too close to rank with confidence. One of them has a net moment of 0.7 μB per formula unit, and the values are for another. Spins are parallel out to 2.53 Å, and opposed in all of the V5–V5 pairs at 2.55 Å and in all of the V1–V3 pairs at 2.59 Å. That leaves out the V atoms with smaller moments. DFT often gives a metal weak moments that the real one lacks, so this one's may not be real.", "This is the lowest state found from 74 collinear starts. The list's distances and energies, per magnetic atom, are from rougher runs with fewer k-points, on the structure relaxed from parallel spins. The order that ends lowest has all of V5–V5 at 2.54 Å, all of V1–V3 at 2.55 Å, all of V2–V2 at 2.55 Å, all of V2–V5 at 2.60 Å, all of V2–V4 at 2.60 Å and all of V1–V3 at 2.62 Å opposed. With the two compared states relaxed and with the full k-points, this state lies 3.0 meV per magnetic atom below the state that parallel spins led to. Some spins of a parallel start turned over by themselves, so there is no relaxed parallel state to compare with. One of the rougher runs did end with its spins parallel (0.2 μB on only 4/5 of the V), at +3.5 on the list's scale. The list leaves out further states, from +0.1 up. The atoms that count as magnetic here are 4/5 of the V."]}}